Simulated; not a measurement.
{"material": "P6₃mc CdS(10-10) on P6₃mc CdSe(10-10)", "family": "junctions of semiconductors and insulators", "design": {"substrate": "CdSe", "film": "CdS", "fit": 1}, "method": "One abrupt interface between two stoichiometric slabs in vacuum, at 0 K, with the film strained to the substrate. Indices are on the axes of each space group's standard setting. Each crystal was relaxed beforehand in r²SCAN+rVV10 in VASP. The learned potential PET-MAD ranked its faces and endings, and with D3 chose the arrangement, and but for magnetic metals and some other magnets set the film's thinning and inner displacements and each slab's far face, which DFT holds as they are. r²SCAN+rVV10 in our DFT code (PAW, 480 eV, dipole correction) relaxed up to 6 Å on each side of the interface, and the same atoms of each slab alone, for up to three pairs of endings. The values are those of the pair with the highest work of separation less the cost of its two cuts, which is the potential's less what the bare slabs gain in DFT. Band edges are those of the unstrained bulk crystals in HSE06, plus any spin–orbit shift from r²SCAN in VASP, lined up by the atoms' potentials in each slab's middle, and followed to the interface along any field there.", "check_against_measurements": {"summary": "The valence offsets were compared with published measurements on 103 pairs, whatever face was measured, and the conduction offsets on 40, many of them derived from measured gaps. They were 0.91 and 0.93 eV off (root mean square). Half of the valence offsets were within 0.38 eV, but 19 missed by over 1 eV, and the worst by 3.9 eV. Sorted afterwards, those with a face that is said to be made neutral by a partly filled plane, or with a warning of a field, did no better than predicting no change, and those with a gap of over 6 eV were about 1.2 eV off. The work and the dipole are unchecked. About a fifth of the library was added after this comparison: most of its magnets, ordered alloys and semimetals, every crystal of over 24 atoms, and those with Pr, Nd or a noble gas.", "properties": {"valence offset": {"bar": "missed, with a mean error in a change of 0.92 eV, against a bar of 0.35 and 1.76 for predicting no change", "least_change_taken_as_resolved": "0.95 eV"}, "conduction offset": {"bar": "missed, with a mean error in a change of 0.70 eV, against a bar of 0.35 and 1.42 for predicting no change", "least_change_taken_as_resolved": "0.95 eV"}}}, "warnings": ["Nothing tests how far the two crystals would react in time, or whether this interface could be grown. Other faces, endings or oxygen contents can give very different values."], "substrate": {"formula": "CdSe", "space_group": "P6_3mc", "lattice_lengths_A": [4.328, 4.328, 7.049], "face": "(10-10)", "cells_in_the_ending": 1, "outer_planes_before_relaxing": "CdSe, CdSe at 1.2 Å", "on_the_relaxed_bare_face": "each element's outermost atom lies at a depth of 0.0 Å for Se and 0.8 Å for Cd", "hse06_gap_eV": 1.46, "r2scan_rvv10_gap_without_spin_orbit_coupling_eV": 1.08, "spin_orbit_coupling_included": true, "bare_ionisation_energy_eV": 6.23, "bare_electron_affinity_eV": 4.77}, "film": {"formula": "CdS", "space_group": "P6_3mc", "lattice_lengths_A": [4.149, 4.149, 6.761], "face": "(10-10)", "cells_in_the_ending": 1, "outer_planes_before_relaxing": "CdS, CdS at 1.2 Å", "on_the_relaxed_bare_face": "each element's outermost atom lies at a depth of 0.0 Å for S and 0.6 Å for Cd", "note": "The lattice lengths are the unstrained crystal's, and the bare levels the strained film's.", "hse06_gap_eV": 2.19, "r2scan_rvv10_gap_without_spin_orbit_coupling_eV": 1.59, "spin_orbit_coupling_included": true, "bare_ionisation_energy_eV": 6.66, "bare_electron_affinity_eV": 4.47}, "fit": "1 cell of CdS(10-10) on 1 of CdSe(10-10), with [1-210] along [1-210], in 30.5 Å² and 48 atoms; the film is strained by +4.3% and +4.3% in the plane and −4.7% along its normal", "values": {"valence_offset_eV": -0.55, "conduction_offset_eV": 0.18, "work_of_separation_J_per_m2": 0.93, "shortest_distance_across_A": 2.55, "interface_dipole_eV": -0.12, "alignment": "straddling (type I), with the lower conduction edge in CdSe and the higher valence edge in CdSe"}, "standard_errors": {}, "definitions": {"valence_offset_eV": "The film's valence edge less the substrate's.", "conduction_offset_eV": "The film's conduction edge less the substrate's.", "work_of_separation_J_per_m2": "The energy to part the interface into two relaxed slabs, with the film still strained.", "shortest_distance_across_A": "The shortest distance between an atom of the substrate and one of the film.", "interface_dipole_eV": "How far joining raises the film's levels against the substrate's, from where a common vacuum level puts them."}, "search": ["the learned potential PET-MAD, with D3's dispersion, relaxed 32 placings, and has a work of separation of 0.92 J/m² for this one", "CdSe ends, before relaxing and in one cell of its face, in CdSe, CdSe at 1.2 Å", "CdS ends, before relaxing and in one cell of its face, in CdS, CdS at 1.2 Å"], "other_endings": [], "bonding": "shortest distance across 2.55 Å (S–Cd, the film's atom first); contacts within 1.17 times their covalent radii and 0.7 Å of both atoms' shortest: S–Cd 3.3 per nm² at 2.55 Å, Cd–Se 3.3 per nm² at 2.64 Å", "structure": {"cell_A": [[4.328, 0.0, 0.0], [0.0, 7.049, 0.0], [0.0, 0.0, 53.76]], "symbols": "Cd Se Cd Se Cd Se Cd Se Cd Se Cd Se Cd Se Cd Se Cd Se Cd Se Cd Se Cd Se Cd S Cd S Cd S Cd S Cd S Cd S Cd S Cd S Cd S Cd S Cd S Cd S", "substrate_atoms": 24, "positions_from_the_learned_potential_A": [[2.17, 6.54, 7.36], [2.16, 4.15, 6.52], [0.0, 3.52, 7.87], [0.0, 0.8, 7.99], [0.0, 7.0, 10.51], [4.33, 4.35, 10.42], [2.16, 3.52, 11.7], [2.16, 0.87, 11.7], [2.16, 7.05, 14.2], [2.16, 4.39, 14.2], [0.0, 3.52, 15.45], [0.0, 0.87, 15.45], [4.33, 7.05, 17.95], [4.33, 4.39, 17.95], [2.16, 3.52, 19.2], [2.16, 0.87, 19.2], [2.16, 7.05, 21.7], [2.16, 4.39, 21.7], [0.0, 3.53, 22.94], [4.33, 0.88, 22.92], [0.01, 0.0, 25.4], [0.01, 4.4, 25.44], [2.17, 3.54, 26.69], [2.17, 0.88, 26.63], [2.17, 3.03, 46.64], [2.18, 0.67, 47.24], [0.01, 6.95, 46.19], [0.01, 4.29, 46.18], [0.01, 3.4, 43.74], [0.01, 0.82, 43.75], [2.18, 6.97, 42.72], [2.17, 4.36, 42.76], [2.17, 3.44, 40.38], [2.18, 0.84, 40.34], [0.02, 6.97, 39.29], [0.01, 4.36, 39.34], [0.01, 3.44, 36.96], [0.02, 0.84, 36.91], [2.18, 6.97, 35.87], [2.17, 4.36, 35.91], [2.17, 3.44, 33.53], [2.18, 0.84, 33.49], [0.02, 6.96, 32.47], [0.01, 4.37, 32.51], [0.01, 3.42, 30.13], [0.01, 0.84, 30.09], [2.17, 6.95, 29.08], [2.17, 4.37, 29.1]], "relaxed_positions_A": [[2.17, 6.54, 7.36], [2.16, 4.15, 6.52], [0.0, 3.52, 7.87], [0.0, 0.8, 7.99], [0.0, 7.0, 10.51], [4.33, 4.35, 10.42], [2.16, 3.52, 11.7], [2.16, 0.87, 11.7], [2.16, 7.05, 14.2], [2.16, 4.39, 14.2], [0.0, 3.52, 15.45], [0.0, 0.87, 15.45], [4.33, 7.05, 17.95], [4.33, 4.39, 17.95], [2.16, 3.52, 19.2], [2.16, 0.87, 19.2], [2.16, 7.05, 21.7], [2.16, 4.39, 21.7], [0.0, 3.53, 22.94], [4.33, 0.88, 22.92], [0.01, 0.0, 25.4], [0.01, 4.4, 25.44], [2.17, 3.54, 26.69], [2.17, 0.88, 26.63], [2.17, 3.03, 46.64], [2.18, 0.67, 47.24], [0.01, 6.95, 46.19], [0.01, 4.29, 46.18], [0.01, 3.4, 43.74], [0.01, 0.82, 43.75], [2.18, 6.97, 42.72], [2.17, 4.36, 42.76], [2.17, 3.44, 40.38], [2.18, 0.84, 40.34], [0.02, 6.97, 39.29], [0.01, 4.36, 39.34], [0.01, 3.44, 36.96], [0.02, 0.84, 36.91], [2.18, 6.97, 35.87], [2.17, 4.36, 35.91], [2.17, 3.44, 33.53], [2.18, 0.84, 33.49], [0.02, 6.96, 32.47], [0.01, 4.37, 32.51], [0.01, 3.42, 30.13], [0.01, 0.84, 30.09], [2.17, 6.95, 29.08], [2.17, 4.37, 29.1]], "largest_force_eV_per_A": 0.031}, "run_times": ["structure search with the learned potential PET-MAD and D3 (48 atoms): 92 s on 16 vCPUs (AMD EPYC).", "r²SCAN+rVV10 potentials and edges of a bulk crystal in our DFT code, 2 runs (4 atoms): 5 to 6 s each on 16 vCPUs (AMD EPYC, Intel Xeon).", "HSE06 band edges of a bulk crystal in our DFT code, 2 runs (4 atoms): 23 to 26 s each on 16 vCPUs (Intel Xeon).", "r²SCAN+rVV10 relaxation of a slab in our DFT code, 3 runs (24 to 48 atoms): 15 to 31 s each on 16 vCPUs (AMD EPYC, Intel Xeon).", "r²SCAN+rVV10 single point of a slab in our DFT code, 3 runs (24 to 48 atoms): 26 to 60 s each on 16 vCPUs (AMD EPYC, Intel Xeon)."]}